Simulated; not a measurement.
{"formula": "FrRb2Ag3P2", "space_group": "R-3m", "property": "orbital make-up of the electronic states", "method": {"name": "r²SCAN+rVV10, with Löwdin's projections of the states", "program": "our DFT code", "known_error": "In our tests on 61 crystals, our DFT code and VASP agreed within 0.05 eV on a centre and 1 point on a share nine times in ten, but another choice of orbitals often changes a share by 10 to 60% of itself, and typically moves a centre by 0.1 eV, or by 0.3 for an early metal's d and 0.7 for a metal's p."}, "notes": ["Our DFT code projects the states on free atoms' orbitals, made orthogonal by Löwdin's method, and our own script averages over energy, so counts and shares are approximate.", "A shell's centre is the mean energy of the middle 80% of its filled states, over all its element's atoms, and its marks are the means around their 10% and 90% points. Its count includes its share of the bonds, so a formally empty shell has one too.", "Energies are from the valence-band top, and states are counted down to −12 eV, or −17 for Rb 4p and P 3p. A shell may have gaps between its marks, so its centre is a mean and needn't be a level. Weight in a distant band can pull a mark far out, and the centre too.", "The shares of the highest filled and the lowest empty state are means over any states that are degenerate with them. Those within 0.3 eV can differ, since a flatter band nearby can outweigh that state.", "These states are calculated without spin–orbit coupling, which would split Rb 4p.", "The remaining notes are on the crystal's structure and ground state.", "Nearly all the compounds of Fr from which the hull is built are copies of like elements' compounds, so a missing competing phase is likelier than usual.", "The gap in r²SCAN+rVV10 is typically 20 to 30% too narrow, by our tests."], "caution": "Some of these results are doubtful; see the notes after them.", "values": {"filled_shells": {"Rb 4p": {"electrons_per_atom": 6.0, "centre_eV": -11.64, "lower_mark_eV": -11.8, "upper_mark_eV": -11.4}, "Ag 4d": {"electrons_per_atom": 9.8, "centre_eV": -3.97, "lower_mark_eV": -4.8, "upper_mark_eV": -3.0}, "P 3p": {"electrons_per_atom": 4.4, "centre_eV": -1.35, "lower_mark_eV": -4.6, "upper_mark_eV": -0.3}}, "shares_within_0.3_eV_of_the_valence_band_top_percent": {"P 3p": 70, "Ag 4d": 16, "the rest": 14}, "shares_within_0.3_eV_of_the_conduction_band_bottom_percent": {"P 3p": 9, "Ag 4d": 1, "the rest": 90}, "shares_of_the_highest_filled_state_percent": {"P 3p": 49, "Ag 4d": 26, "the rest": 24}, "shares_of_the_lowest_empty_state_percent": {"P 3p": 14, "the rest": 86}}, "structure": {"cell": {"a": 6.127, "c": 21.338}, "sites": [["Fr", "3a", 0, 0, 0], ["Rb", "6c", 0, 0, 0.4078], ["Ag", "9d", 0.5, 0, 0.5], ["P", "6c", 0, 0, 0.246]], "relaxed_in": "r²SCAN+rVV10", "starting_structure": "a guess, made by putting other elements into another crystal's structure, with its cell estimated from like compounds, by learned potentials and a fit to DFT's volumes"}, "ground_state": {"method": "r²SCAN+rVV10", "program": "our DFT code", "energy_above_hull_meV_per_atom": 0, "magnetic_order": "none"}, "notes_on_the_results": {"notes": ["The highest energy at which Rb 4p holds most of the states is −11.47 eV, and the next band begins 1.25 eV above that.", "The rest of the states lies in shells that aren't named, such as most elements' outer s, or in no orbital, as between the atoms. At the conduction-band bottom it is so large that the named shells are a poor description. Most metals' empty p shells aren't projected on, so their neighbours' counts and shares take in part of that weight."]}, "run_times": {"this_property": ["Our DFT code, r²SCAN+rVV10 single point with density of states (8 atoms, 5×5×5 k-mesh, 11×11×11 k-mesh for the density of states): 44 s on 16 vCPUs (Intel Xeon)."]}}